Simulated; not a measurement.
{"formula": "LaMnNi4", "space_group": "Cmmm", "property": "magnetocrystalline anisotropy and orbital moments", "method": {"name": "r²SCAN with spin–orbit coupling, in the projected form, by second variation, summed by tetrahedra", "program": "dft", "known_error": "On 20 ferromagnetic metals in our tests, given their measured structures and orders, it had the measured easy direction for 16 and the anisotropy constant within a factor of two for 10, but another order can reverse its sign. r²SCAN has no unique form for spins that can tilt. On 60 random magnets with small cells, in the DFT code but with smearing, older PAW data and coarser k-meshes, the spin–orbit part in its multicollinear form, which we trust less, differed from the projected form's by a median of 21%, and had the other sign for 6. In the projected form, second variation came within 10% of self-consistent runs for 56 of the 58 of those that had both."}, "notes": ["The anisotropy field is 2K/M, the magnetic hardness is √(K/μ₀M²), and the bound on the energy product is for a coercivity as large as that field.", "The anisotropy is for 0 K, and includes the dipolar energy. We haven't tested the orbital moments against measurements.", "An element's sites are numbered as they come in the structure.", "The remaining notes are on the crystal's structure and ground state.", "r²SCAN can give a metal moments that are too large, or that the real one lacks, and can choose the wrong order."], "values": {"anisotropy_constant_MJ_per_m3": 0.58, "anisotropy_energy_meV_per_magnetic_atom": 0.32, "easy_axis": "a", "hard_axis": "b", "direction_is_clear_of_the_k_point_error": true, "anisotropy_field_T": 2.2, "magnetic_hardness_parameter": 1.32, "bound_on_the_energy_product_kJ_per_m3": 83, "spin_magnetisation_T": 0.65, "orbital_moments_μB": {"spins along a": {"La": -0.008, "Mn": 0.018, "Ni1": 0.027, "Ni2": 0.026}, "spins along c": {"La": -0.008, "Mn": 0.012, "Ni1": 0.03, "Ni2": 0.025}}}, "structure": {"cell": {"a": 5.062, "b": 8.678, "c": 4.034}, "sites": [["La", "2a", 0, 0, 0], ["Mn", "2c", 0.5, 0, 0.5], ["Ni", "4f", 0.25, 0.25, 0.5], ["Ni", "4i", 0, 0.3231, 0]], "relaxed_in": "r²SCAN", "starting_structure": "a guess, made by putting other elements into another crystal's structure, and relaxing or resizing it with learned potentials"}, "ground_state": {"method": "r²SCAN", "program": "dft", "energy_above_hull_meV_per_atom": 19, "magnetic_order": "ferromagnetic"}, "notes_on_the_results": {"notes": ["Spin–orbit coupling is added to the collinear state by second variation. In r²SCAN the spin moments within atomic spheres are La −0.11, Mn 3.64, Ni1 0.46, Ni2 0.38 μB. The magnetic atoms are taken to be those of Mn.", "The easiest direction is a. Spins along c cost 0.320 meV per magnetic atom more, and along b, the hardest, 0.352. The barrier between the first two is K = 0.58 MJ/m³, to within about 0.02 from the k-points and how they are summed.", "In meV per magnetic atom, the energy along c less that along a is made of +0.341 from spin–orbit coupling in second variation with smearing, +0.008 from removing the smearing and −0.029 from the dipolar fields between the atoms (without a sample's shape). Half the change in each element's spin–orbit energy is La +0.178, Mn +0.160, Ni −0.011. That splits what two elements cause together equally between them, and would add up to the first part if second order were exact.", "Orbital moments are means over a site's atoms, projected on orthogonalised (Löwdin) atomic orbitals, in second variation, and positive where parallel to the atom's spin.", "The dipolar part is summed over the spin density of the run without spin–orbit coupling. It leaves out each atom's field on itself, taking an atom to be all the points that lie nearest to it. With touching spheres as the atoms, it would be −0.026 meV per magnetic atom, in place of −0.029.", "In its projected form, r²SCAN sees the spin density only along the direction that is being tested, so a tilt of the spins away from that direction has no exchange field.", "The finest k-mesh has 4,096 points. The directions' energies are summed on it by tetrahedra, which have no smearing but converge more slowly with the k-mesh. The density, the spin and orbital moments and the elements' shares have a Gaussian smearing of 0.1 eV. The PAW data and the cutoff, of 528 eV, are the defaults of the DFT code."]}, "run_times": {"this_property": ["r²SCAN single point (6 atoms, 512 k-points, spin-polarised): 45 s on 4 vCPUs (Intel Xeon).", "NumPy and SciPy, dipolar sum over the spin density: 5 s on 4 vCPUs (Intel Xeon).", "r²SCAN single point with force-theorem magnetic anisotropy, continued from the converged state (6 atoms, 512 k-points, 4,096-point k-mesh for the non-self-consistent bands, spin-polarised): 7.0 min on 4 vCPUs (Intel Xeon).", "Together these used 31 vCPU-minutes."]}}